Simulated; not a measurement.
{"formula": "CmCH", "space_group": "C2/m", "property": "magnetic ground state among collinear orders", "method": {"name": "r²SCAN", "program": "dft", "known_error": "On compounds of Ce, Yb and the actinides in our tests, it told rightly whether a magnet has a net moment or is an antiferromagnet in 29 of 41, and gave moments to 30 of 43 that have no magnetic order."}, "notes": ["The moments are spins alone, and a site's is that within a sphere whose radius is about 0.4 of its atom's shortest bond.", "The values with spin–orbit coupling rest on a further run, with no atom moved and the spins started along c. All the others leave it out.", "Nearly all the compounds of Cm from which the hull is built are copies of like elements' compounds, so a missing competing phase is likelier than usual.", "r²SCAN can choose the wrong magnetic order in a metal."], "caution": "Some of these results are doubtful; see the notes after them.", "values": {"magnetic_order": "antiferromagnetic", "kind_of_order_is_decided_in_this_method": true, "net_moment_μB_per_formula_unit": 0.0, "site_moments_μB": {"Cm": [6.31, -6.31]}, "with_spin_orbit": {"sizes_of_spin_moments_μB": {"Cm": 6.12}}, "without_it_on_the_same_k_points": {"sizes_of_spin_moments_μB": {"Cm": 6.31}}, "list_of_orders": [{"order": "the ground state's order (spins opposed in all of the Cm–Cm pairs at 3.59 Å, none at 3.78 Å, none at 3.88 Å, none at 3.95 Å and none at 3.99 Å)", "energy_meV_per_magnetic_atom": -9.9}, {"order": "spins opposed in all of the Cm–Cm pairs at 3.59 Å, none at 3.78 Å, all at 3.88 Å, none at 3.95 Å and all at 3.99 Å", "energy_meV_per_magnetic_atom": -2.7}, {"order": "parallel spins", "energy_meV_per_magnetic_atom": 0}, {"order": "spins opposed in none of the Cm–Cm pairs at 3.59 Å, all at 3.78 Å, half at 3.88 Å, half at 3.95 Å and none at 3.99 Å", "energy_meV_per_magnetic_atom": 1.9}]}, "structure": {"cell": {"a": 6.931, "b": 3.786, "c": 6.373, "beta": 95.84}, "sites": [["Cm", "4i", 0.15, 0, 0.2469], ["C", "4i", 0.4284, 0, 0.0604], ["H", "4i", 0.188, 0, 0.6091]], "relaxed_in": "r²SCAN", "starting_structure": "a guess, made by putting other elements into another crystal's structure, with its cell estimated from like compounds, by learned potentials and a fit to DFT's volumes"}, "ground_state": {"method": "r²SCAN", "program": "dft", "energy_above_hull_meV_per_atom": 0}, "notes_on_the_results": {"notes": ["By their coarse meshes of k-points, the list's energies can be several meV off.", "Spins are opposed in all of the Cm–Cm pairs at 3.59 Å and in none at 3.79 Å. The spins form (001) layers 3.2 Å apart, two up and two down.", "This is the lowest state found from 12 collinear starts. The list's distances and energies, per Cm, are from rougher runs with fewer k-points, on the structure relaxed from parallel spins. With the two compared states relaxed and with the full k-points, this state lies 12.1 meV per Cm below parallel spins. The list leaves out further states, from +6.3 up."]}}